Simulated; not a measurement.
{"material": "P6₃/mmc AuSn(0001) on Fm-3m Mg₂Ge(111)", "family": "metals on semiconductors and insulators", "design": {"substrate": "Mg2Ge", "film": "AuSn", "fit": 1}, "method": "One abrupt interface between two stoichiometric slabs in vacuum, at 0 K, with the film strained to the substrate. Indices are on the axes of each space group's standard setting. Each crystal was relaxed beforehand in r²SCAN+rVV10 in VASP. The learned potential PET-MAD ranked its faces and endings, and with D3 chose the arrangement, and but for magnetic metals and some other magnets set the film's thinning and inner displacements and each slab's far face, which DFT holds as they are. r²SCAN+rVV10 in our DFT code (PAW, 480 eV, dipole correction) relaxed up to 6 Å on each side of the interface, and the same atoms of each slab alone, for up to three pairs of endings. The values are those of the pair with the highest work of separation less the cost of its two cuts, which is the potential's less what the bare slabs gain in DFT. Band edges are those of the unstrained bulk crystals in HSE06, plus any spin–orbit shift from r²SCAN in VASP, lined up by the atoms' potentials in each slab's middle, and followed to the interface along any field there.", "check_against_measurements": {"summary": "The barriers were compared with published measurements on 249 pairs, whatever face was measured and with a pair's two barriers related by its measured gap, and were 0.45 eV off for electrons and 0.53 for holes (root mean square), with the largest misses on wide gaps. Their differences between two substrates under one metal beat predicting none, though for electrons only narrowly without the gaps of over 5 eV, but those between two metals on one substrate didn't: they were 0.44 eV off against 0.38, though 70% of those measured at 0.2 eV or more had the right sign. The works were compared with those of 62 pairs, mostly from liquid drops on ceramics or glass and then raised by 28% (the median by which the solid metals' calculated surface energies exceed their liquids' measured surface tensions), and were 0.76 J/m² too high on average, most of all on nitrides, SiC and diamond, and their differences were worse than predicting none (1.04 against 0.54 J/m²). The dipole is unchecked. Where two metals' barriers were calculated to differ by 0.65 eV or more, the measured difference was typically a third of that, so a ranking of metals is the calculation's, and may not hold in real contacts. The 25 electron barriers that were calculated at 0.6 eV or less, with 1.5 eV or more for holes, were 0.5 eV too low on average. About a fifth of the library was added after this comparison: most of its magnets, ordered alloys and semimetals, every crystal of over 24 atoms, and those with Pr, Nd or a noble gas. Eleven electron barriers with those metals, seven of them Cr's, were then 0.77 eV off, or 0.43 without Cr on BN, which was 2.2 eV too low. Three more were stopped unfinished.", "properties": {"electron barrier": {"bar": "missed, with an error in a change of substrate of 0.63 eV, against a bar of 0.40 and 1.31 for predicting no change", "least_change_taken_as_resolved": "0.65 eV"}, "hole barrier": {"bar": "missed, with an error in a change of substrate of 0.80 eV, against a bar of 0.40 and 1.71 for predicting no change", "least_change_taken_as_resolved": "0.8 eV"}}, "failed": {"a barrier's change between two metals on one substrate": "an error of 0.44 eV, against a bar of 0.40 and 0.38 for predicting no change", "work of separation": "an error in a change of 1.04 J/m², against a bar of 0.45 and 0.54 for predicting no change"}}, "known_limit": "Against measurements of liquid metals on crystals with a gap, this method's works of separation did worse than predicting no change. They are those of ideal, clean faces, and can be many times the measured ones, above all on diamond, SiC and nitrides. Our DFT code often warns that a k-mesh, which is shifted off Γ, lacks the crystal's symmetry. For 107 bulk crystals with that warning, the HSE06 gaps were within 0.1 eV of VASP's. Its effect on the slabs is untested.", "warnings": ["Nothing tests how far the two crystals would react in time, or whether this interface could be grown. Other faces, endings or oxygen contents can give very different values."], "caution": "Some of these results are doubtful; see the notes after them.", "substrate": {"formula": "Mg2Ge", "space_group": "Fm-3m", "lattice_lengths_A": [6.343, 6.343, 6.343], "face": "(111)", "cells_in_the_ending": 1, "outer_planes_before_relaxing": "Mg, Ge at 0.9 Å, Mg at 1.8 Å", "on_the_relaxed_bare_face": "each element's outermost atom lies at a depth of 0.0 Å for Mg and 0.7 Å for Ge", "hse06_gap_eV": 0.42, "r2scan_rvv10_gap_without_spin_orbit_coupling_eV": 0.39, "spin_orbit_coupling_included": true, "bare_ionisation_energy_eV": 3.28, "bare_electron_affinity_eV": 2.86}, "film": {"formula": "AuSn", "space_group": "P6_3/mmc", "lattice_lengths_A": [4.334, 4.334, 5.586], "face": "(0001)", "cells_in_the_ending": 1, "outer_planes_before_relaxing": "Au, Sn at 1.4 Å, Au at 2.8 Å", "on_the_relaxed_bare_face": "each element's outermost atom lies at a depth of 0.0 Å for Sn and 0.8 Å for Au", "note": "The lattice lengths are the unstrained crystal's, and the bare levels the strained film's.", "bare_work_function_eV": 4.36}, "fit": "1 cell of AuSn(0001) on 1 of Mg₂Ge(111), with [1-210] along [10-1], in 17.4 Å² and 31 atoms; the film is strained by +3.5% and +3.5% in the plane and −2.0% along its normal", "values": {"electron_barrier_eV": 0.04, "hole_barrier_eV": 0.39, "work_of_separation_J_per_m2": 1.49, "shortest_distance_across_A": 2.49, "interface_dipole_eV": 1.46}, "standard_errors": {"electron_barrier_eV": 0.2, "hole_barrier_eV": 0.2, "interface_dipole_eV": 0.2}, "definitions": {"electron_barrier_eV": "The substrate's conduction edge less the Fermi level.", "hole_barrier_eV": "The Fermi level less the substrate's valence edge.", "work_of_separation_J_per_m2": "The energy to part the interface into two relaxed slabs, with the film still strained.", "shortest_distance_across_A": "The shortest distance between an atom of the substrate and one of the film.", "interface_dipole_eV": "How far joining raises the film's levels against the substrate's, from where a common vacuum level puts them.", "standard_errors": "Rough allowances for tied endings, a field in a slab, charge in r²SCAN's bands or a semimetal's gap on the k-mesh. They aren't statistical, and leave out the method's own error."}, "search": ["the learned potential PET-MAD, with D3's dispersion, relaxed 32 placings of 2 pairs of endings, and has a work of separation of 1.60 J/m² for this one", "Mg₂Ge ends, before relaxing and in one cell of its face, in Mg, Ge at 0.9 Å, Mg at 1.8 Å", "AuSn ends, before relaxing and in one cell of its face, in Au, Sn at 1.4 Å, Au at 2.8 Å"], "other_endings": ["in the same DFT with AuSn ending in Sn, Au at 1.4 Å, Sn at 2.8 Å, which ranks 0.39 J/m² behind: electron barrier −0.22 eV, hole barrier 0.64 eV, dipole +1.67 eV and work of separation 1.49 J/m², with a bare work function of 4.31 eV for AuSn and Au–Mg nearest across (its joined cell's furthest atom, of Sn, moved 0.44 Å; less sure, for charge in r²SCAN's own bands and a negative barrier)"], "bonding": "shortest distance across 2.49 Å (Au–Ge, the film's atom first); contacts within 1.17 times their covalent radii and 0.7 Å of both atoms' shortest: Au–Ge 5.7 per nm² at 2.49 Å, Au–Mg 17.2 per nm² at 2.84–2.88 Å", "structure": {"cell_A": [[4.485, 0.0, 0.0], [-2.242, 3.884, 0.0], [0.0, 0.0, 50.4]], "symbols": "Mg Ge Mg Mg Ge Mg Mg Ge Mg Mg Ge Mg Mg Ge Mg Mg Ge Mg Mg Ge Mg Sn Au Sn Au Sn Au Sn Au Sn Au", "substrate_atoms": 21, "positions_from_the_learned_potential_A": [[-0.0, 2.59, 6.63], [2.24, 3.88, 7.33], [2.24, 1.3, 8.33], [-2.24, 3.88, 10.13], [2.24, 1.29, 11.07], [-0.0, 2.59, 11.97], [2.24, 1.29, 13.8], [0.0, 2.59, 14.71], [0.0, 0.0, 15.63], [0.0, 2.59, 17.46], [0.0, 0.0, 18.38], [2.24, 1.29, 19.29], [0.0, 0.0, 21.12], [2.24, 1.29, 22.04], [0.0, 2.59, 22.95], [2.24, 1.29, 24.78], [-0.0, 2.59, 25.71], [2.24, 3.88, 26.58], [0.01, 2.58, 28.46], [-2.23, 3.88, 29.29], [2.25, 1.29, 30.55], [-0.0, 2.57, 43.77], [2.24, 3.86, 42.8], [2.24, 1.27, 41.35], [2.24, 3.86, 39.98], [0.0, 2.57, 38.6], [2.24, 3.87, 37.23], [2.25, 1.28, 35.87], [2.25, 3.87, 34.51], [0.0, 2.57, 33.17], [2.24, 3.87, 31.79]], "relaxed_positions_A": [[-0.0, 2.59, 6.63], [2.24, 3.88, 7.33], [2.24, 1.3, 8.33], [-2.24, 3.88, 10.13], [2.24, 1.29, 11.07], [0.0, 2.59, 11.97], [2.24, 1.29, 13.8], [0.0, 2.59, 14.71], [0.0, 0.0, 15.63], [0.0, 2.59, 17.46], [0.0, 0.0, 18.38], [2.24, 1.29, 19.29], [0.0, 0.0, 21.12], [2.24, 1.29, 22.04], [0.0, 2.59, 22.95], [2.24, 1.29, 24.78], [-0.0, 2.59, 25.71], [2.24, 3.88, 26.6], [0.0, 2.58, 28.5], [-2.24, 3.88, 29.31], [2.24, 1.29, 30.58], [0.07, 2.53, 43.77], [2.31, 3.83, 42.8], [2.32, 1.24, 41.35], [2.31, 3.83, 39.98], [0.07, 2.54, 38.6], [2.31, 3.83, 37.23], [2.29, 1.26, 35.82], [2.23, 3.88, 34.5], [-0.03, 2.6, 33.16], [2.21, 3.89, 31.8]], "largest_force_eV_per_A": 0.021}, "notes_on_the_results": {"warnings": ["The Fermi level has reached r²SCAN's own conduction band, whose carriers hold it back, so the barriers are less sure. The edges are read just behind the relaxed atoms.", "Alone, the slab of AuSn has rearranged, moving an atom of Au by 3.0 Å. Its bare levels are that slab's, and the work is measured against it."]}, "run_times": ["structure search with the learned potential PET-MAD and D3 (31 atoms): 96 s on 16 vCPUs (AMD EPYC).", "r²SCAN+rVV10 potentials and edges of a bulk crystal in our DFT code (3 atoms): 4 s on 16 vCPUs (AMD EPYC).", "HSE06 band edges of a bulk crystal in our DFT code (3 atoms): 9 s on 16 vCPUs (AMD EPYC).", "r²SCAN+rVV10 relaxation of a slab in our DFT code, 5 runs (10 to 31 atoms): 24 to 87 s each on 16 vCPUs (AMD EPYC).", "r²SCAN+rVV10 single point of a slab in our DFT code, 5 runs (10 to 31 atoms): 15 to 81 s each on 16 vCPUs (AMD EPYC)."]}